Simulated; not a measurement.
{"formula": "Cs2PtH4F10", "space_group": "P2_1/c", "property": "Bader charges", "method": {"name": "r²SCAN, with Bader's analysis of the density", "program": "our DFT code", "known_error": "In our tests on over 100 crystals, our DFT code's and VASP's mean charges of an element differed by 0.01 e in the median, and by about 0.3 e at most, in perchlorates, where our DFT code's match a calculation with all the electrons."}, "notes": ["Sites are numbered by element in the order of the structure's list, and are given only where an element's atoms differ by 0.05 e or more.", "A Bader charge is not an oxidation state: in a salt it's usually smaller, and in an alloy it also counts how the atoms share the space.", "Our own script averages the atoms' charges, and gives any maximum of the density on a bond between two like atoms of a non-metal or metalloid to those atoms.", "The values leave out spin–orbit coupling.", "The remaining notes are on the crystal's structure and ground state.", "In our tests on compounds of Rh, Ir, Pd, Pt or Au with oxygen or a halogen, the gap in r²SCAN was typically 30 to 50% narrower than HSE06's, which may itself be too wide.", "With spin–orbit coupling a gap in r²SCAN is usually too narrow, so it needn't be nearer the real one than the gap without."], "values": {"mean_charges_e": {"Cs": 0.96, "Pt": 2.02, "H": 0.75, "F": -0.69}, "charges_of_unlike_sites_e": {"F1": -0.63, "F2": -0.63, "F3": -0.64, "F4": -0.78, "F5": -0.78}, "mean_basin_volumes_Å3": {"Cs": 34.7, "Pt": 12.2, "H": 1.0, "F": 16.5}}, "structure": {"cell": {"a": 7.848, "b": 6.963, "c": 10.332, "beta": 115.4}, "sites": [["Cs", "4e", 0.3653, 0.2178, 0.8336], ["Pt", "2a", 0, 0, 0], ["H", "4e", 0.1828, 0.6007, 0.0046], ["H", "4e", 0.2263, 0.7, 0.7706], ["F", "4e", 0.0136, 0.734, 0.9471], ["F", "4e", 0.0475, 0.5809, 0.6933], ["F", "4e", 0.2707, 0.0243, 0.0645], ["F", "4e", 0.2881, 0.5142, 0.0374], ["F", "4e", 0.3431, 0.7321, 0.318]], "relaxed_in": "r²SCAN", "starting_structure": "a guess, made by putting other elements into another crystal's structure, and relaxing or resizing it with learned potentials"}, "ground_state": {"method": "r²SCAN", "program": "our DFT code", "energy_above_hull_meV_per_atom": 0, "magnetic_order": "none"}, "run_times": {"this_property": ["Our DFT code, r²SCAN single point with Bader charges (34 atoms, 72 k-points): 23 s on 16 vCPUs (Intel Xeon)."]}}